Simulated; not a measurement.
{"reaction": "MoHCl3 + H2 → MoH2Cl2 + HCl", "what": "Hydrogenolysis in the gas: one H of H2 takes the place of Cl on Mo, and that leaves with the other.", "about": "One reaction of two uncharged molecules in the gas. The first is a precursor for atomic layer or chemical vapour deposition, a fragment of one or the product of its earlier exchanges, and the other a co-reactant, etchant, by-product or radical that it may meet. Such reactions run where doses overlap, and are only analogues of those on a surface. The reaction was listed by rule, so the same pair may react faster in another way, and its molecules may never have been made. Each is taken as a monomer, though some, such as BH3 and many of Al's, dimerise. Formulas show which atoms are joined, and no multiple bonds.", "method": {"program": "PySCF 2.15.1, in Gaussian basis sets with density fitting. Elements beyond Kr have scalar-relativistic core potentials, and lighter ones no relativity.", "search": "The learned potential OrbMol-v2 searched each molecule's shapes, conformers and spins. It sought the path from random guesses with the bonds half made, and by drawing the free molecules together, and followed each saddle down on both sides. Isomers of one complex are taken to interconvert freely.", "structures": "The lowest few forms of each molecule and the lowest path's saddles were relaxed in ωB97X-D3(BJ), in def2-TZVP with def2-SVP on C and H. So were that path's intermediates, and the reactants' complex and the deepest one where the potential binds them by over 34 kJ/mol, in one whole spin. That functional also gave the harmonic vibrations (by finite differences), the dipoles, the Mayer bond orders and the Hirshfeld charges, whose free atoms are spherical, spin-restricted Hartree–Fock ones.", "energies": "Single points on those structures in def2-TZVPD, with no counterpoise correction. ωB97M-V is the main method, and each molecule has the spin that is lowest in it. Open shells are unrestricted, and so is a singlet saddle, pair's complex or molecule with a partly filled d shell, where ωB97X-D3(BJ) finds that lower. Those states were tested for stability only in that functional, from which the others start. The d⁰ molecules of Cr, Ru and Os were tested too, unless a doubt says otherwise, but are taken as open shells only where all four functionals prefer that by 8 kJ/mol or more, since exact exchange favours it. Other singlet molecules are restricted and untested. r²SCAN has no exact exchange, and usually puts barriers too low. Spin–orbit coupling is left out, but for the levels of free O, OH and halogen atoms, which are from separate first-order PBE0 runs in our DFT code.", "CCSD(T)": "On restricted Hartree–Fock orbitals with a frozen core, in def2-TZVPP, plus MP2's change on going to def2-QZVPP. It isn't extrapolated to a complete basis. Transition metals' outer s and p shells, and the d shells of Ga to Br and In to I, are correlated in these valence bases with no counterpoise correction, which overbinds their saddles and complexes (by up to 26 kJ/mol, or 39%, in a few tests in MP2).", "thermal_terms": "Ideal gases at 1 bar, of rigid rotors with unscaled harmonic vibrations, each in one conformer. The entropy of modes under about 100 cm⁻¹ is damped by Grimme's formula. All the methods share these terms.", "rates": "Transition-state theory from the free reactants over each saddle, with Eckart's tunnelling. That is in series with their meeting, as hard spheres 5 Å across, and with the products' parting, by detailed balance with such a meeting (or for a single product, with its falling apart at kT/h). They're forward rates, in the limit of high pressure, with any complex in a steady state. An error of 10 kJ/mol changes one eightfold at 300 °C. The shared entropies' error can be tenfold too, and isn't in the spread."}, "known_errors": ["Against measurements on small molecules, ωB97M-V missed three of our five marks. Its reaction enthalpies are off by 7 kJ/mol on average (8%) in 27 cases with no transition metal, which passed, and by 20 (24%) in 14 with one, which missed. Its 16 rates of abstraction are off threefold on average, which passed. Its 12 other rates are off twentyfold, and their changes between like cases by 106%, which missed. The worst are its only two of transition metals: Ti(NMe2)4 with NH3 is ten million times too slow, for no known reason, and Fe(CO)4 with H2, which changes spin, 20,000 times too fast. Its 20 activation energies are off by 7 kJ/mol (42%), which missed. In that order CCSD(T), which lacks that Ti case, is off by 6%, 16%, elevenfold, eightfold and 21%. Four more cases have no calculated rate. Nearly all the rates are of silanes and germanes, and none is of Mo, W, Ru, Rh or Ir, nor of an exchange between centres, a silylation, an addition to an oxo or a transfer of O.", "In 47 random cases with a rate, most of them small, a separate search from other random starts gave one over ten times higher in 1 (2%), by 300,000 times, and over ten times lower in 2.", "DFT refines only the potential's lowest saddle for a stage, unless that fails. "], "molecules": {"MoHCl3": {"spin": "triplet", "other_spins_over_it_kJ_mol": {"singlet, as one determinant that mixes spins (⟨S²⟩ is 1.00 in ωB97M-V), so the pure spin's gap can be twice this": {"ωB97M-V": 38.6, "PW6B95-D3(BJ)": 35.0, "PBE0-D3(BJ)": 37.9, "r²SCAN-D4": 42.8}}, "reacting_bonds": ["Mo–Cl 2.22 Å, order 1.10"], "charges_e": ["Mo +0.57"], "dipole_D": 0.32, "symmetry_number": 3}, "H2": {"spin": "singlet", "reacting_bonds": ["H–H 0.76 Å, order 1.00"], "dipole_D": 0.0, "symmetry_number": 2}, "MoH2Cl2": {"spin": "triplet", "other_spins_over_it_kJ_mol": {"singlet, as one determinant that mixes spins (⟨S²⟩ is 0.92 in ωB97M-V), so the pure spin's gap can be twice this": {"ωB97M-V": 34.5, "PW6B95-D3(BJ)": 32.8, "PBE0-D3(BJ)": 35.4, "r²SCAN-D4": 39.8}}, "reacting_bonds": ["Mo–H 1.67 Å, order 0.98"], "charges_e": ["Mo +0.56"], "dipole_D": 0.39, "symmetry_number": 2}, "HCl": {"spin": "singlet", "reacting_bonds": ["H–Cl 1.28 Å, order 0.99"], "dipole_D": 1.26, "symmetry_number": 1}}, "reaction_enthalpy_at_298_K_kJ_mol": {"ωB97M-V": 124.3, "PW6B95-D3(BJ)": 135.0, "PBE0-D3(BJ)": 130.5, "r²SCAN-D4": 140.6, "CCSD(T)": 133.4, "range": "16.3 kJ/mol, 12% of their mean size", "signs": "agree"}, "of_which_zero_point_kJ_mol": 3.5, "reaction_entropy_at_298_K_J_mol_K": 30.7, "ωB97M-V_reaction_free_energy_at_1_bar_kJ_mol": {"100 °C": 112.6, "200 °C": 109.3, "300 °C": 106.1, "400 °C": 103.0}, "paths": [{"whole_spin": "triplet", "tries": 240, "path": "The lowest found. A lower one may exist.", "stages": [{"saddle_between": "the reactants' complex and the products' complex, by descents in DFT", "imaginary_mode_cm-1": "599i", "enthalpy_over_the_free_reactants_at_298_K_kJ_mol": {"ωB97M-V": 128.9, "PW6B95-D3(BJ)": 129.2, "PBE0-D3(BJ)": 115.7, "r²SCAN-D4": 119.2, "CCSD(T)": 130.7, "range": "15.0 kJ/mol, 12% of their mean size", "signs": "agree"}, "of_which_zero_point_kJ_mol": 7.8, "entropy_at_298_K_J_mol_K": -108.5, "parting": ["Mo–Cl 2.56 Å, order 0.57", "H–H 1.12 Å, order 0.27"], "forming": ["Mo–H 1.76 Å, order 0.66", "H–Cl 1.48 Å, order 0.53"], "other_bonds_between_the_two": ["Mo–H 1.99 Å, order 0.19"], "charge_on_the_first_reactants_atoms_e": -0.02, "spin_on_them": 1.97, "structure_Å": "Mo 0.00 0.00 0.00; Cl -1.46 1.64 -0.45; Cl -1.25 -0.39 2.20; Cl 1.42 -0.31 -1.71; H 1.16 0.45 1.09; H -0.85 -1.37 1.16; H -0.42 -1.70 0.18"}], "lowest_complexes_found": [{"what": "the products' complex", "enthalpy_over_the_free_reactants_at_298_K_kJ_mol": {"ωB97M-V": 102.6, "PW6B95-D3(BJ)": 112.4, "PBE0-D3(BJ)": 105.6, "r²SCAN-D4": 115.9, "range": "13.3 kJ/mol, 12% of their mean size", "signs": "agree"}, "entropy_at_298_K_J_mol_K": -94.4, "parting": ["Mo–Cl 2.66 Å, order 0.35", "H–H 3.46 Å, order 0.00"], "forming": ["Mo–H 1.67 Å, order 0.98", "H–Cl 1.29 Å, order 0.93"], "charge_on_the_first_reactants_atoms_e": -0.03, "spin_on_them": 1.98}]}], "rates": {"°C": [100, 200, 300, 400], "log10_rate_constant_cm3_per_molecule_and_s": {"ωB97M-V": [-30.0, -26.1, -23.5, -21.7], "PW6B95-D3(BJ)": [-30.2, -26.2, -23.6, -21.7], "PBE0-D3(BJ)": [-28.3, -24.7, -22.3, -20.7], "r²SCAN-D4": [-28.8, -25.1, -22.7, -20.9], "CCSD(T)": [-30.3, -26.3, -23.7, -21.8], "range": [2.0, 1.6, 1.4, 1.1]}, "ωB97M-V_log10_chance_per_collision": [-21.2, -17.3, -14.8, -13.0], "ωB97M-V_limited_at_300_°C_by": "a saddle", "ωB97M-V_tunnelling_factor_at_the_highest_saddle": [1.2, 1.1, 1.1, 1.1]}, "run_times": ["search over shapes, conformers and spins, with the learned potential OrbMol-v2, 4 runs (2 to 5 atoms): 10 to 18 s each on 4 vCPUs (AMD EPYC, Intel Xeon).", "ωB97X-D3(BJ) relaxations and vibrations, and single points in four functionals, in PySCF, 2 runs (5 atoms): 690 to 934 s each on 16 vCPUs (AMD EPYC, Intel Xeon).", "ωB97X-D3(BJ) relaxations and vibrations, and single points in four functionals, in PySCF, 2 runs (2 atoms): 8 s each on 4 vCPUs (AMD EPYC).", "search for a reaction's path, with the learned potential OrbMol-v2, 2 runs (7 atoms): 149 to 248 s each on 16 vCPUs (AMD EPYC, Intel Xeon).", "ωB97X-D3(BJ) saddle search and vibrations, and single points in four functionals, in PySCF (7 atoms): 1,018 s on 8 vCPUs (AMD EPYC).", "ωB97X-D3(BJ) relaxation of a complex, its vibrations, and single points in four functionals, in PySCF (7 atoms): 358 s on 8 vCPUs (AMD EPYC).", "CCSD(T) in a triple-zeta basis, and MP2 in that and a quadruple-zeta one, in PySCF (7 atoms): 2,007 s on 16 vCPUs (Intel Xeon).", "CCSD(T) in a triple-zeta basis, and MP2 in that and a quadruple-zeta one, in PySCF, 2 runs (5 atoms): 526 to 897 s each on 8 vCPUs (AMD EPYC, Intel Xeon).", "CCSD(T) in a triple-zeta basis, and MP2 in that and a quadruple-zeta one, in PySCF, 2 runs (2 atoms): 4 s each on 4 vCPUs (AMD EPYC)."]}